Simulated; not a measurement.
{"material": "C2/c Nb₂O₅(001) on Pn-3m Ag₂O(110)", "family": "junctions of semiconductors and insulators", "design": {"substrate": "Ag2O", "film": "Nb2O5", "fit": 1}, "method": "One abrupt interface between two stoichiometric slabs in vacuum, at 0 K, with the film strained to the substrate. Indices are on the axes of each space group's standard setting. Each crystal was relaxed beforehand in r²SCAN+rVV10 in VASP. The learned potential PET-MAD ranked its faces and endings, and with D3 chose the arrangement, and but for magnetic metals and some other magnets set the film's thinning and inner displacements and each slab's far face, which DFT holds as they are. r²SCAN+rVV10 in our DFT code (PAW, 480 eV, dipole correction) relaxed up to 6 Å on each side of the interface, and the same atoms of each slab alone, for up to three pairs of endings. The values are those of the pair with the highest work of separation less the cost of its two cuts, which is the potential's less what the bare slabs gain in DFT. Band edges are those of the unstrained bulk crystals in HSE06, plus any spin–orbit shift from r²SCAN in VASP, lined up by the atoms' potentials in each slab's middle, and followed to the interface along any field there.", "check_against_measurements": {"summary": "The valence offsets were compared with published measurements on 103 pairs, whatever face was measured, and the conduction offsets on 40, many of them derived from measured gaps. They were 0.91 and 0.93 eV off (root mean square). Half of the valence offsets were within 0.38 eV, but 19 missed by over 1 eV, and the worst by 3.9 eV. Sorted afterwards, those with a face that is said to be made neutral by a partly filled plane, or with a warning of a field, did no better than predicting no change, and those with a gap of over 6 eV were about 1.2 eV off. The work and the dipole are unchecked. About a fifth of the library was added after this comparison: most of its magnets, ordered alloys and semimetals, every crystal of over 24 atoms, and those with Pr, Nd or a noble gas.", "properties": {"valence offset": {"bar": "missed, with a mean error in a change of 0.92 eV, against a bar of 0.35 and 1.76 for predicting no change", "least_change_taken_as_resolved": "0.95 eV"}, "conduction offset": {"bar": "missed, with a mean error in a change of 0.70 eV, against a bar of 0.35 and 1.42 for predicting no change", "least_change_taken_as_resolved": "0.95 eV"}}}, "known_limit": "Our DFT code often warns that a k-mesh, which is shifted off Γ, lacks the crystal's symmetry. For 107 bulk crystals with that warning, the HSE06 gaps were within 0.1 eV of VASP's. Its effect on the slabs is untested.", "warnings": ["Nothing tests how far the two crystals would react in time, or whether this interface could be grown. Other faces, endings or oxygen contents can give very different values."], "caution": "Some of these results are doubtful; see the notes after them.", "substrate": {"formula": "Ag2O", "space_group": "Pn-3m", "lattice_lengths_A": [4.729, 4.729, 4.729], "face": "(110)", "cells_in_the_ending": 1, "outer_planes_before_relaxing": "Ag, Ag₂O₂ at 1.7 Å (the cut goes through a plane of Ag₂, and leaves it partly filled, with Ag)", "on_the_relaxed_bare_face": "each element's outermost atom lies at a depth of 0.0 Å for Ag and 0.6 Å for O", "hse06_gap_eV": 1.03, "r2scan_rvv10_gap_without_spin_orbit_coupling_eV": 0.24, "spin_orbit_coupling_included": true, "bare_ionisation_energy_eV": 4.97, "bare_electron_affinity_eV": 3.94}, "film": {"formula": "Nb2O5", "space_group": "C2/c", "lattice_lengths_A": [12.77, 4.868, 5.545], "face": "(001)", "cells_in_the_ending": 1, "outer_planes_before_relaxing": "O, O at 0.9 Å, Nb₂O at 1.5 Å, O at 2.2 Å", "on_the_relaxed_bare_face": "each element's outermost atom lies at a depth of 0.0 Å for O and 1.4 Å for Nb", "note": "The lattice lengths are the unstrained crystal's, and the bare levels the strained film's.", "hse06_gap_eV": 4.11, "r2scan_rvv10_gap_without_spin_orbit_coupling_eV": 3.09, "spin_orbit_coupling_included": true, "bare_ionisation_energy_eV": 8.75, "bare_electron_affinity_eV": 4.64}, "fit": "2 cells of Nb₂O₅(001) on 2 of Ag₂O(110), with [010] along [001], in 63.2 Å² and 182 atoms; the film is strained by +4.7% and −2.9% in the plane and −0.9% along its normal", "values": {"valence_offset_eV": -1.89, "conduction_offset_eV": 1.19, "work_of_separation_J_per_m2": 1.33, "shortest_distance_across_A": 1.94, "interface_dipole_eV": 1.88, "alignment": "straddling (type I), with the lower conduction edge in Ag₂O and the higher valence edge in Ag₂O"}, "standard_errors": {}, "definitions": {"valence_offset_eV": "The film's valence edge less the substrate's.", "conduction_offset_eV": "The film's conduction edge less the substrate's.", "work_of_separation_J_per_m2": "The energy to part the interface into two relaxed slabs, with the film still strained.", "shortest_distance_across_A": "The shortest distance between an atom of the substrate and one of the film.", "interface_dipole_eV": "How far joining raises the film's levels against the substrate's, from where a common vacuum level puts them."}, "search": ["the learned potential PET-MAD, with D3's dispersion, relaxed 32 placings, and has a work of separation of 1.34 J/m² for this one", "Ag₂O ends, before relaxing and in one cell of its face, in Ag, Ag₂O₂ at 1.7 Å (the cut goes through a plane of Ag₂, and leaves it partly filled, with Ag)", "Nb₂O₅ ends, before relaxing and in one cell of its face, in O, O at 0.9 Å, Nb₂O at 1.5 Å, O at 2.2 Å"], "other_endings": [], "bonding": "shortest distance across 1.94 Å (Nb–O, the film's atom first); contacts within 1.17 times their covalent radii and 0.7 Å of both atoms' shortest: Nb–O 3.2 per nm² at 1.94–2.01 Å, O–Ag 3.2 per nm² at 2.12–2.14 Å", "structure": {"cell_A": [[4.729, 0.0, 0.0], [0.0, 13.374, 0.0], [0.0, 0.0, 56.0]], "symbols": "Ag Ag Ag O O Ag Ag Ag Ag O O Ag Ag Ag Ag O O Ag Ag Ag Ag O O Ag Ag Ag Ag O O Ag Ag Ag Ag O O Ag Ag Ag Ag O O Ag Ag Ag Ag O O Ag Ag Ag Ag O O Ag Ag Ag Ag O O Ag Ag Ag Ag O O Ag Ag Ag Ag O O Ag Ag Ag Ag O O Ag Ag Ag Ag O O Ag O O Nb O Nb O O O O Nb O Nb O O O O Nb O Nb O O O O Nb O Nb O O O O Nb O Nb O O O O Nb O Nb O O O O Nb O Nb O O O O Nb O Nb O O O O Nb O Nb O O O O Nb O Nb O O O O Nb O Nb O O O O Nb O Nb O O O O Nb O Nb O O O O Nb O Nb O O", "substrate_atoms": 84, "positions_from_the_learned_potential_A": [[2.15, 0.01, 7.38], [3.85, 1.83, 8.33], [3.86, 4.88, 8.31], [0.09, 0.02, 8.05], [2.53, 3.36, 8.14], [1.35, 3.36, 9.8], [1.01, 0.01, 9.96], [3.59, 5.02, 11.5], [3.59, 1.69, 11.5], [0.09, 3.36, 11.44], [2.38, 0.01, 11.53], [1.18, 0.0, 13.18], [1.18, 3.34, 13.18], [3.55, 1.67, 14.85], [3.55, 5.02, 14.85], [0.0, 0.0, 14.85], [2.36, 3.34, 14.85], [1.18, 3.34, 16.52], [1.18, 0.0, 16.52], [3.55, 5.02, 18.19], [3.55, 1.67, 18.19], [0.0, 3.34, 18.19], [2.36, 0.0, 18.19], [1.18, 0.0, 19.87], [1.18, 3.34, 19.87], [3.55, 1.67, 21.54], [3.55, 5.02, 21.54], [0.0, 0.0, 21.54], [2.36, 3.34, 21.54], [1.18, 3.34, 23.21], [1.18, 0.0, 23.21], [3.6, 5.03, 24.55], [3.68, 1.71, 24.8], [0.16, 3.37, 24.99], [2.51, 0.01, 24.75], [1.2, 0.74, 26.31], [1.86, 3.54, 26.38], [3.73, 0.54, 27.9], [4.11, 3.94, 27.92], [4.09, 12.06, 26.96], [4.01, 2.25, 29.03], [1.9, 5.15, 28.78], [2.15, 6.7, 7.38], [3.85, 8.52, 8.33], [3.86, 11.57, 8.31], [0.09, 6.7, 8.05], [2.53, 10.05, 8.14], [1.35, 10.05, 9.8], [1.01, 6.69, 9.96], [3.59, 11.71, 11.5], [3.59, 8.37, 11.5], [0.09, 10.04, 11.44], [2.38, 6.7, 11.53], [1.18, 6.69, 13.18], [1.18, 10.03, 13.18], [3.55, 8.36, 14.85], [3.55, 11.7, 14.85], [0.0, 6.69, 14.85], [2.36, 10.03, 14.85], [1.18, 10.03, 16.52], [1.18, 6.69, 16.52], [3.55, 11.7, 18.19], [3.55, 8.36, 18.19], [0.0, 10.03, 18.19], [2.36, 6.69, 18.19], [1.18, 6.69, 19.87], [1.18, 10.03, 19.87], [3.55, 8.36, 21.54], [3.55, 11.7, 21.54], [0.0, 6.69, 21.54], [2.36, 10.03, 21.54], [1.18, 10.03, 23.21], [1.18, 6.69, 23.21], [3.76, 11.68, 24.72], [3.67, 8.41, 24.89], [0.26, 9.97, 25.05], [2.41, 6.79, 24.8], [0.94, 6.38, 26.26], [0.96, 9.29, 27.0], [3.23, 7.49, 27.91], [3.33, 10.47, 28.11], [3.81, 5.68, 26.93], [2.05, 8.98, 28.96], [1.07, 12.06, 28.14], [0.28, 11.09, 48.62], [2.69, 9.82, 47.72], [4.07, 11.33, 47.23], [1.29, 6.58, 47.48], [1.68, 8.44, 46.97], [0.15, 9.33, 46.39], [3.15, 5.23, 45.94], [2.55, 8.21, 45.45], [3.18, 10.87, 45.03], [4.13, 5.32, 44.38], [4.72, 7.14, 44.45], [4.12, 9.02, 44.4], [0.84, 10.09, 43.74], [2.58, 5.98, 43.2], [3.14, 9.04, 42.89], [0.16, 4.94, 42.36], [1.6, 6.07, 41.68], [0.98, 7.9, 41.72], [1.6, 9.73, 41.76], [0.16, 10.84, 41.08], [3.14, 6.75, 40.55], [2.58, 9.79, 40.23], [0.84, 5.69, 39.71], [4.12, 6.82, 39.03], [0.01, 8.65, 39.07], [4.12, 10.48, 39.11], [3.2, 4.92, 38.42], [2.58, 7.5, 37.9], [3.14, 10.55, 37.58], [0.16, 6.45, 37.06], [1.6, 7.58, 36.37], [0.98, 9.4, 36.41], [1.6, 11.24, 36.45], [2.52, 5.67, 35.77], [3.12, 8.26, 35.2], [2.58, 11.28, 34.93], [0.84, 7.21, 34.37], [4.12, 8.28, 33.69], [0.01, 10.12, 33.75], [1.8, 5.25, 33.83], [3.23, 6.36, 33.14], [2.7, 9.0, 32.4], [0.83, 5.29, 32.27], [0.18, 7.9, 31.67], [1.67, 8.7, 30.94], [1.05, 10.67, 30.91], [4.0, 5.8, 31.15], [2.56, 6.98, 30.6], [0.14, 6.03, 29.58], [2.64, 4.4, 48.62], [0.32, 3.14, 47.72], [1.7, 4.64, 47.23], [3.65, 13.27, 47.48], [4.04, 1.75, 46.97], [2.51, 2.64, 46.39], [0.78, 11.92, 45.94], [0.19, 1.52, 45.45], [0.81, 4.18, 45.03], [1.76, 12.01, 44.38], [2.36, 0.46, 44.45], [1.75, 2.33, 44.4], [3.2, 3.4, 43.74], [0.22, 12.67, 43.2], [0.77, 2.35, 42.89], [2.52, 11.63, 42.36], [3.97, 12.76, 41.68], [3.35, 1.21, 41.72], [3.97, 3.04, 41.76], [2.52, 4.16, 41.08], [0.77, 0.06, 40.55], [0.22, 3.11, 40.23], [3.2, 12.38, 39.71], [1.76, 0.13, 39.03], [2.38, 1.96, 39.07], [1.76, 3.79, 39.11], [0.84, 11.6, 38.42], [0.22, 0.82, 37.9], [0.77, 3.86, 37.58], [2.52, 13.14, 37.06], [3.97, 0.89, 36.37], [3.35, 2.72, 36.41], [3.97, 4.55, 36.45], [0.16, 12.35, 35.77], [0.76, 1.56, 35.21], [0.22, 4.61, 34.93], [3.2, 0.51, 34.37], [1.73, 1.6, 33.69], [2.4, 3.43, 33.76], [4.14, 11.95, 33.82], [0.85, 13.02, 33.12], [0.35, 2.32, 32.44], [3.16, 11.96, 32.26], [2.53, 1.16, 31.69], [4.01, 1.98, 30.97], [3.44, 4.02, 30.96], [1.61, 12.45, 31.13], [0.23, 0.33, 30.6], [2.56, 12.58, 29.55]], "relaxed_positions_A": [[2.15, 0.01, 7.38], [3.85, 1.83, 8.33], [3.86, 4.88, 8.31], [0.09, 0.02, 8.05], [2.53, 3.36, 8.14], [1.35, 3.36, 9.8], [1.01, 0.01, 9.96], [3.59, 5.02, 11.5], [3.59, 1.69, 11.5], [0.09, 3.36, 11.44], [2.38, 0.01, 11.53], [1.18, 0.0, 13.18], [1.18, 3.34, 13.18], [3.55, 1.67, 14.85], [3.55, 5.02, 14.85], [0.0, 0.0, 14.85], [2.36, 3.34, 14.85], [1.18, 3.34, 16.52], [1.18, 0.0, 16.52], [3.55, 5.02, 18.19], [3.55, 1.67, 18.19], [0.0, 3.34, 18.19], [2.36, 0.0, 18.19], [1.18, 0.0, 19.87], [1.18, 3.34, 19.87], [3.55, 1.67, 21.54], [3.55, 5.02, 21.54], [0.0, 0.0, 21.54], [2.36, 3.34, 21.54], [1.18, 3.34, 23.21], [1.18, 0.0, 23.21], [3.55, 5.03, 24.53], [3.68, 1.7, 24.8], [0.14, 3.37, 24.99], [2.55, -0.01, 24.71], [1.18, 0.69, 26.24], [1.89, 3.47, 26.38], [3.72, 0.59, 27.84], [4.15, 3.93, 27.92], [4.1, 12.06, 26.97], [4.09, 2.27, 29.05], [1.94, 5.22, 28.72], [2.15, 6.7, 7.38], [3.85, 8.52, 8.33], [3.86, 11.57, 8.31], [0.09, 6.7, 8.05], [2.53, 10.05, 8.14], [1.35, 10.05, 9.8], [1.01, 6.69, 9.96], [3.59, 11.71, 11.5], [3.59, 8.37, 11.5], [0.09, 10.04, 11.44], [2.38, 6.7, 11.53], [1.18, 6.69, 13.18], [1.18, 10.03, 13.18], [3.55, 8.36, 14.85], [3.55, 11.7, 14.85], [0.0, 6.69, 14.85], [2.36, 10.03, 14.85], [1.18, 10.03, 16.52], [1.18, 6.69, 16.52], [3.55, 11.7, 18.19], [3.55, 8.36, 18.19], [0.0, 10.03, 18.19], [2.36, 6.69, 18.19], [1.18, 6.69, 19.87], [1.18, 10.03, 19.87], [3.55, 8.36, 21.54], [3.55, 11.7, 21.54], [0.0, 6.69, 21.54], [2.36, 10.03, 21.54], [1.18, 10.03, 23.21], [1.18, 6.69, 23.21], [3.81, 11.64, 24.7], [3.65, 8.43, 24.96], [0.32, 9.93, 25.08], [2.39, 6.82, 24.83], [0.91, 6.31, 26.21], [1.0, 9.26, 27.03], [3.37, 7.55, 27.9], [3.35, 10.49, 28.14], [3.78, 5.66, 26.93], [2.09, 9.0, 29.0], [1.06, 12.1, 28.15], [0.29, 11.07, 48.62], [2.69, 9.81, 47.71], [4.08, 11.31, 47.22], [1.29, 6.56, 47.47], [1.68, 8.42, 46.97], [0.16, 9.31, 46.39], [3.15, 5.22, 45.93], [2.56, 8.19, 45.44], [3.18, 10.85, 45.02], [4.13, 5.3, 44.37], [4.73, 7.13, 44.44], [4.12, 9.0, 44.39], [0.85, 10.07, 43.74], [2.59, 5.96, 43.2], [3.15, 9.02, 42.89], [0.17, 4.92, 42.36], [1.61, 6.05, 41.67], [0.99, 7.88, 41.72], [1.61, 9.71, 41.76], [0.16, 10.83, 41.07], [3.15, 6.73, 40.55], [2.59, 9.78, 40.23], [0.84, 5.68, 39.71], [4.13, 6.8, 39.02], [0.02, 8.63, 39.06], [4.13, 10.46, 39.1], [3.21, 4.9, 38.42], [2.59, 7.49, 37.89], [3.15, 10.53, 37.58], [0.17, 6.43, 37.05], [1.61, 7.56, 36.37], [0.99, 9.39, 36.41], [1.61, 11.22, 36.45], [2.53, 5.65, 35.76], [3.14, 8.24, 35.2], [2.59, 11.28, 34.93], [0.86, 7.2, 34.37], [4.13, 8.28, 33.69], [0.04, 10.11, 33.76], [1.81, 5.24, 33.81], [3.25, 6.34, 33.15], [2.71, 8.99, 32.42], [0.84, 5.28, 32.26], [0.18, 7.89, 31.67], [1.68, 8.71, 30.95], [1.05, 10.68, 30.94], [4.01, 5.81, 31.13], [2.56, 6.97, 30.61], [0.13, 6.03, 29.54], [2.65, 4.39, 48.62], [0.33, 3.12, 47.71], [1.71, 4.62, 47.22], [3.66, 13.25, 47.47], [4.05, 1.74, 46.97], [2.52, 2.62, 46.39], [0.79, 11.9, 45.93], [0.2, 1.5, 45.44], [0.82, 4.16, 45.02], [1.77, 11.99, 44.37], [2.37, 0.44, 44.44], [1.76, 2.31, 44.39], [3.21, 3.39, 43.74], [0.23, 12.65, 43.2], [0.78, 2.33, 42.89], [2.53, 11.61, 42.36], [3.97, 12.74, 41.67], [3.36, 1.19, 41.72], [3.98, 3.02, 41.76], [2.53, 4.14, 41.07], [0.78, 0.05, 40.55], [0.23, 3.09, 40.23], [3.21, 12.36, 39.71], [1.77, 0.11, 39.02], [2.38, 1.94, 39.06], [1.77, 3.77, 39.1], [0.84, 11.59, 38.42], [0.23, 0.8, 37.89], [0.78, 3.84, 37.58], [2.53, 13.12, 37.05], [3.97, 0.87, 36.37], [3.36, 2.7, 36.41], [3.98, 4.53, 36.45], [0.16, 12.34, 35.76], [0.78, 1.55, 35.21], [0.24, 4.6, 34.94], [3.22, 0.5, 34.37], [1.75, 1.6, 33.69], [2.43, 3.42, 33.78], [4.16, 11.93, 33.81], [0.87, 13.01, 33.14], [0.36, 2.32, 32.46], [3.17, 11.95, 32.26], [2.55, 1.16, 31.7], [4.03, 1.99, 30.98], [3.44, 4.03, 30.97], [1.63, 12.46, 31.12], [0.24, 0.32, 30.62], [2.58, 12.58, 29.55]], "largest_force_eV_per_A": 0.027}, "notes_on_the_results": {"warnings": ["Ag₂O's bare levels, and so the dipole, are those of its partly filled plane, and may be far from a real surface's. So may the line-up, where the crystals hardly bond.", "The joined cell has rearranged, moving an atom of O in Ag₂O by 2.2 Å, and another search could end elsewhere.", "Alone, the slab of Ag₂O has rearranged, moving an atom of Ag by 1.3 Å. Its bare levels are that slab's, and the work is measured against it."]}, "run_times": ["structure search with the learned potential PET-MAD and D3 (182 atoms): 742 s on 16 vCPUs (AMD EPYC).", "r²SCAN+rVV10 potentials and edges of a bulk crystal in our DFT code, 2 runs (6 to 14 atoms): 4 to 8 s each on 16 vCPUs (AMD EPYC, Intel Xeon).", "HSE06 band edges of a bulk crystal in our DFT code, 2 runs (6 to 14 atoms): 6 to 19 s each on 16 vCPUs (AMD EPYC, Intel Xeon).", "r²SCAN+rVV10 relaxation of a slab in our DFT code, 3 runs (84 to 182 atoms): 62 to 1,038 s each on 16 vCPUs (AMD EPYC, Intel Xeon).", "r²SCAN+rVV10 single point of a slab in our DFT code, 3 runs (84 to 182 atoms): 58 to 405 s each on 16 vCPUs (AMD EPYC)."]}